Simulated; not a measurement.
{"film": "amorphous In–Ga–Zn oxide (In:Ga:Zn = 5:1:3)", "defect": "one added F", "series": "Added F atoms in amorphous In–Ga–Zn oxide (In:Ga:Zn = 5:1:3), from site to site", "method": "Plane-wave PAW DFT in our DFT code, at the one k-point (¼, ¼, ¼) and at the film's own fixed lattice. r²SCAN found the structures, with the middle of a smooth cutoff at 330 eV in the searches and then at 540 eV. HSE06, DD-PBE0 and HISS are single points at those structures, at 510 eV. DD-PBE0 has 1/ε∞ = 0.255 of exact exchange, by the film's calculated ε∞, and HISS is a double range-separated hybrid. An even number of electrons was relaxed without spin, and then tested for a lower magnetic state in r²SCAN, but not in the hybrids. \"HSE06, relaxed\" is no single point, but has each structure converged again in HSE06. At each charge DFT relaxed starting structures about the site. Where a first round of those gave a form of the wanted sort, with an even number of electrons, a learned potential proposed more. The lowest form of that sort was taken, which needn't be the lowest in the cell. Where hops were searched, it then settled, step by step, into any lower minimum that it reaches with its charge kept, either over less than 0.2 eV or, if that minimum is no hop away, by a way no higher than its lowest hop. The film wasn't annealed about it. Only the ion F⁻ was searched, between the film's atoms or in the place of an O that it pushes out. The first starts lay within about 3.5 Å of the chosen O, and were followed wherever they relaxed to. A hop moves the defect by over 1.5 Å, or changes which anions are bonded to each other. It keeps its charge all the way, and in r²SCAN has a barrier back of at least 0.15 eV. Ways on which the charge leaves for a band weren't aimed at, and don't count. A move of under 2.5 Å counts only if the ion both loses a metal and gains one. Changing places with an O was hardly searched. A hop may only cross the void that it's in, and leaving that can take several times as much, so the lowest doesn't show how mobile it is. A hop's barrier is r²SCAN's highest saddle over the start, with no zero-point energy or correction for images. Where it has several, those within 0.1 eV of that one were tested too, and some lower ones, as where its prefactor is large. Its rate adds the waiting time over any of them that lengthens the wait by a quarter or more in some method. An untested one may still be the slowest. A rate is along that one way, and counts no time in any minimum but the start. A hop's end may fall further. A single hop may be undone, so these aren't the activation energies of diffusion. Climbing-image nudged elastic bands (NEBs) ran towards the likeliest neighbouring minima. A saddle was sought at each hump, and any that converged was relaxed down both sides, until saddles, or NEBs with no hump, joined the two ends, or a few rounds had run. The lowest hops found are given, with each sort of end in turn. Rates are from harmonic transition-state theory with quantum modes and no thermal expansion, times Skodje and Truhlar's tunnelling factor for a parabolic barrier. A prefactor is one saddle's rate divided by exp(−barrier/kT), so it includes the zero-point energy, which the barrier leaves out. Every method's rate has r²SCAN's prefactor, in which any other mode within 15 cm⁻¹ of zero counts as 15. The modes are the whole cell's, at the lower cutoff. Structures and charges are r²SCAN's. A way that was still unjoined after a few rounds of NEBs was dropped, unless those put it under every joined hop, in which case more were run. In, Ga and Zn count as bonded to O, F or N within 2.65, 2.35 and 2.5 Å, and to Cl within 0.35 more. Two anions are bonded within 2.1 Å, or 2.3 with Cl. A metal's count of O leaves out an added O₂. Its bond to O is broken or made if it passes that length by 0.15 Å on both sides.", "film's_making": "The film is modelled by 6 cubic, periodic and stoichiometric cells of 168 atoms, with no surface and no hydrogen of their own. A learned potential cooled each from a melt, at 10 K/ps from 1,900 to 700 K, at no pressure. 2 more of this film's cells were dropped for beginning to crystallise. r²SCAN relaxed the cells to zero pressure, though a cube keeps a shear stress of about 1 GPa, and aged them: it put a vacancy (neutral, and +2) or a proton at each O, or a hydride beside each metal atom, relaxed, undid that and relaxed again, and kept any form that was over 0.04 eV lower with no O–O or metal–metal bond. A wider search can still find lower ones. A sputtered or ALD film isn't made so, and its structure may differ.", "known_errors": "At 14 sites of seven such defects in two compositions, r²SCAN's search was repeated with about twice the starts and paths. Two, of F and Cl in an O's place, found lower starts and hadn't ended. Of the others' 14 lowest barriers, eight stayed within 0.05 eV, and six fell, by 3 to 23%, so a lower hop is often missed. Converged again in cells four times as large, in r²SCAN at the lower cutoff, 13 barriers moved by 0.06 eV (root mean square; 4% of their mean), and one of them by about 20%. Another, which moves 26 atoms, didn't converge there. At the same structures, 94 r²SCAN barriers, none of them O₂'s, differed in VASP by 0.05 eV (root mean square; 4% of their mean), and the oxide ion's by 9%. Against the RPA at the same structures, 131 barriers of F, Cl, N₂ and the oxide ion differed by 8% in r²SCAN, 4% in HSE06, 5% in DD-PBE0 and 14% in HISS (root mean squares, over their mean of 1.3 eV). These defects' prefactors weren't tested, and nor was the harmonic approximation.", "lab_check": "We know of no measured barrier or rate that is surely this defect's, so these values are unchecked.", "cell": {"atoms": "In40 Ga8 Zn24 O96", "side_Å": 13.02, "film's_density_g/cm³": 6.31}, "site": "cell 4, site 110, an O that was chosen at random, apart from its cell's others", "charges": [{"charge": "−1", "start": {"it_is": "a fluoride ion", "its_anions": [{"atom": "F", "its_metals_(and_how_many_O_each_has)": "In at 2.23 Å (5 O), Zn at 2.24 Å (4 O), In at 2.26 Å (4 O)", "Bader_charge_e": -0.8}]}, "search": "21 relaxations at neighbouring places, 18 NEBs and 19 saddles, some of which may be the same", "hops": [{"hop": "F moves to another place", "its_move_Å": 3.45, "its_metals": {"kept": "In", "lost": "InZn", "gained": "Zn"}, "saddles_on_the_way": 1, "film's_change": {"furthest_move": "F by 3.45 Å", "move_over_0.5_Å": "1 F, 2 O and 1 In", "bonds_broken": "1 In–O", "bonds_made": "1 In–O"}, "saddle": {"its_unstable_mode_moves_most": "F", "its_anions": [{"atom": "F", "its_metals_(and_how_many_O_each_has)": "In at 2.12 Å (5 O), Zn at 2.39 Å (4 O), Zn at 2.45 Å (4 O)", "Bader_charge_e": -0.81}], "atoms_within_3.5_Å_of_the_moving_F_xyz": "F 0.00 0.00 0.00; In -0.68 -2.00 0.14; Zn -1.83 0.67 -1.38; Zn 2.14 -0.74 0.94; O -2.40 -0.61 0.02; O 2.30 0.97 0.00; O 1.38 -2.34 0.11; Zn -2.30 0.72 1.50; In 1.17 2.34 -1.17; O -0.60 1.84 -2.28; O -1.93 2.39 0.63; O -1.28 -2.31 2.18", "imaginary_wavenumber_cm⁻¹": 117}, "end": {"it_is": "a fluoride ion", "its_anions": [{"atom": "F", "its_metals_(and_how_many_O_each_has)": "Zn at 2.17 Å (4 O), In at 2.19 Å (5 O)", "Bader_charge_e": -0.81}]}, "end_over_the_start_eV": {"r²SCAN": 0.34, "HSE06": 0.44, "DD-PBE0": 0.45, "HISS": 0.61, "HSE06, relaxed": 0.43}, "barrier_eV": {"r²SCAN": 1.01, "HSE06": 1.12, "DD-PBE0": 1.14, "HISS": 1.37, "HSE06, relaxed": 1.12}, "barrier's_range_across_methods": {"eV": 0.36, "percent_of_their_mean": 31}, "zero-point_change_eV": -0.07, "rates": {"100 °C": {"prefactor_THz": 94.0, "log10_of_the_rate_per_second": {"r²SCAN": 0.3, "HSE06": -1.2, "DD-PBE0": -1.4, "HISS": -4.5, "HSE06, relaxed": -1.1}, "range_in_decades": 4.8}, "250 °C": {"prefactor_THz": 72.0, "log10_of_the_rate_per_second": {"r²SCAN": 4.1, "HSE06": 3.0, "DD-PBE0": 2.9, "HISS": 0.7, "HSE06, relaxed": 3.1}, "range_in_decades": 3.4}, "400 °C": {"prefactor_THz": 64.0, "log10_of_the_rate_per_second": {"r²SCAN": 6.2, "HSE06": 5.4, "DD-PBE0": 5.3, "HISS": 3.6, "HSE06, relaxed": 5.4}, "range_in_decades": 2.7}}}, {"hop": "F moves to another place", "its_move_Å": 4.23, "its_metals": {"kept": "none", "lost": "In2Zn", "gained": "In2GaZn"}, "saddles_on_the_way": 1, "film's_change": {"furthest_move": "F by 4.23 Å", "move_over_0.5_Å": "1 F, 3 O and 1 In", "bonds_broken": "2 In–O", "bonds_made": "2 In–O"}, "saddle": {"its_unstable_mode_moves_most": "F", "its_anions": [{"atom": "F", "its_metals_(and_how_many_O_each_has)": "Zn at 2.01 Å (4 O), In at 2.08 Å (5 O), In at 2.30 Å (5 O)", "Bader_charge_e": -0.79}], "atoms_within_3.5_Å_of_the_moving_F_xyz": "F 0.00 0.00 0.00; Zn -0.56 1.87 -0.47; In 1.01 0.02 1.82; In 0.91 -1.23 -1.71; O -0.26 0.42 -2.34; O 0.71 -2.29 0.22; O 0.12 2.09 1.46; Ga -1.10 -2.49 0.41; O -0.88 -0.14 2.77; O -2.48 1.60 0.21; O -2.63 -1.74 -0.25; In -1.86 1.58 2.29; Zn -3.31 0.08 -0.66; O 3.30 -0.15 0.92", "imaginary_wavenumber_cm⁻¹": 84}, "end": {"it_is": "a fluoride ion", "its_anions": [{"atom": "F", "its_metals_(and_how_many_O_each_has)": "Zn at 2.10 Å (4 O), In at 2.21 Å (5 O), In at 2.24 Å (5 O), Ga at 2.28 Å (4 O)", "Bader_charge_e": -0.81}]}, "end_over_the_start_eV": {"r²SCAN": 0.75, "HSE06": 0.81, "DD-PBE0": 0.81, "HISS": 0.91, "HSE06, relaxed": 0.79}, "barrier_eV": {"r²SCAN": 1.3, "HSE06": 1.42, "DD-PBE0": 1.43, "HISS": 1.62, "HSE06, relaxed": 1.43}, "barrier's_range_across_methods": {"eV": 0.32, "percent_of_their_mean": 22}, "zero-point_change_eV": -0.03, "rates": {"100 °C": {"prefactor_THz": 1.7, "log10_of_the_rate_per_second": {"r²SCAN": -5.3, "HSE06": -7.0, "DD-PBE0": -7.1, "HISS": -9.6, "HSE06, relaxed": -7.1}, "range_in_decades": 4.3}, "250 °C": {"prefactor_THz": 1.5, "log10_of_the_rate_per_second": {"r²SCAN": -0.4, "HSE06": -1.5, "DD-PBE0": -1.6, "HISS": -3.4, "HSE06, relaxed": -1.6}, "range_in_decades": 3.1}, "400 °C": {"prefactor_THz": 1.3, "log10_of_the_rate_per_second": {"r²SCAN": 2.4, "HSE06": 1.5, "DD-PBE0": 1.4, "HISS": 0.0, "HSE06, relaxed": 1.4}, "range_in_decades": 2.4}}}], "barriers_of_the_other_hops_that_were_found,_in_r²SCAN_at_the_lower_cutoff_eV": [1.44, 1.79, 2.06, 2.31]}], "note_on_the_runs": "A run of rough relaxations has up to four, with the time of all and the steps of the longest.", "run_times": ["rough r²SCAN relaxations of a search, in our DFT code, 6 runs (169 atoms): 662 to 1,736 s each on 4 vCPUs (AMD EPYC, Intel Xeon).", "rough r²SCAN bands, with their saddles and descents, in our DFT code, 18 runs (169 atoms): 666 to 6,666 s each on 4 vCPUs (AMD EPYC, Intel Xeon).", "r²SCAN saddle search and single point, in our DFT code, 2 runs (169 atoms): 694 to 859 s each on 8 vCPUs (Intel Xeon).", "single points in HSE06, DD-PBE0, HISS, with the search for lower states, in our DFT code, 4 runs (169 atoms): 41 to 60 s each on one H100.", "HSE06 saddle search and single point, in our DFT code, 2 runs (169 atoms): 37 to 47 s each on one H100.", "r²SCAN relaxation and single point, in our DFT code, 2 runs (169 atoms): 287 to 785 s each on 8 vCPUs (Intel Xeon).", "HSE06 relaxation and single point, in our DFT code, 2 runs (169 atoms): 25 to 38 s each on one H100.", "the whole cell's rough r²SCAN force constants, by finite differences, in our DFT code, 3 runs (169 atoms): 202 to 238 s each on one H100."]}